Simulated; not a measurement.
{"formula": "InSbTe3", "space_group": "Pnma", "property": "orbital make-up of the electronic states", "method": {"name": "r²SCAN+rVV10, with Löwdin's projections of the states", "program": "our DFT code", "known_error": "In our tests on 61 crystals, our DFT code and VASP agreed within 0.05 eV on a centre and 1 point on a share nine times in ten, but another choice of orbitals often changes a share by 10 to 60% of itself, and typically moves a centre by 0.1 eV, or by 0.3 for an early metal's d and 0.7 for a metal's p."}, "notes": ["Our DFT code projects the states on free atoms' orbitals, made orthogonal by Löwdin's method, and our own script averages over energy, so counts and shares are approximate.", "A shell's centre is the mean energy of the middle 80% of its filled states, over all its element's atoms, and its marks are the means around their 10% and 90% points. Its count includes its share of the bonds, so a formally empty shell has one too.", "Energies are from the valence-band top, and states are counted down to −17 eV. A shell may have gaps between its marks, so its centre is a mean and needn't be a level. Weight in a distant band can pull a mark far out, and the centre too.", "The shares of the highest filled and the lowest empty state are means over any states that are degenerate with them. Those within 0.3 eV can differ, since a flatter band nearby can outweigh that state.", "The rest of the states lies in shells that aren't named, such as most elements' outer s, or in no orbital, as between the atoms.", "These states are calculated without spin–orbit coupling, which would split In 5p, Sb 5p and Te 5p.", "The remaining notes are on the crystal's structure and ground state.", "Without spin–orbit coupling, a narrow gap in r²SCAN+rVV10 of a compound of Sb, Te, Hg or Tl can be too wide as well as too narrow."], "structure": {"cell": {"a": 10.872, "b": 4.399, "c": 14.585}, "sites": [["In", "4c", 0.1014, 0.25, 0.0734], ["Sb", "4c", 0.0293, 0.25, 0.6233], ["Te", "4c", 0.0568, 0.25, 0.8817], ["Te", "4c", 0.1469, 0.25, 0.4532], ["Te", "4c", 0.2929, 0.25, 0.1949]], "relaxed_in": "r²SCAN+rVV10", "starting_structure": "a guess, made by putting other elements into another crystal's structure, and relaxing or resizing it with learned potentials"}, "values": {"filled_shells": {"In 5s": {"electrons_per_atom": 1.1, "centre_eV": -5.85, "lower_mark_eV": -11.2, "upper_mark_eV": -3.2}, "In 5p": {"electrons_per_atom": 1.7, "centre_eV": null, "lower_mark_eV": null, "upper_mark_eV": -1.3}, "Sb 5s": {"electrons_per_atom": 1.9, "centre_eV": -8.59, "lower_mark_eV": -12.0, "upper_mark_eV": -2.4}, "Sb 5p": {"electrons_per_atom": 2.7, "centre_eV": null, "lower_mark_eV": null, "upper_mark_eV": -1.4}, "Te 5s": {"electrons_per_atom": 1.8, "centre_eV": -10.72, "lower_mark_eV": -12.1, "upper_mark_eV": -6.3}, "Te 5p": {"electrons_per_atom": 4.3, "centre_eV": -2.19, "lower_mark_eV": -5.1, "upper_mark_eV": -0.5}}, "shares_within_0.3_eV_of_the_valence_band_top_percent": {"Te 5p": 85, "Sb 5s": 8, "Sb 5p": 3, "In 5p": 1, "In 5s": 1, "Te 5s": 1, "the rest": 2}, "shares_within_0.3_eV_of_the_conduction_band_bottom_percent": {"Te 5p": 48, "Sb 5p": 22, "In 5s": 17, "In 5p": 4, "Te 5s": 3, "Sb 5s": 2, "the rest": 4}, "shares_of_the_highest_filled_state_percent": {"Te 5p": 89, "Sb 5s": 8, "In 5p": 1, "Sb 5p": 1, "the rest": 2}, "shares_of_the_lowest_empty_state_percent": {"Te 5p": 40, "Sb 5p": 29, "In 5s": 14, "Te 5s": 6, "In 5p": 6, "Sb 5s": 2, "the rest": 3}}, "ground_state": {"method": "r²SCAN+rVV10", "program": "our DFT code", "energy_above_hull_meV_per_atom": 36, "magnetic_order": "none"}, "notes_on_the_results": {"notes": ["Part of In 5p lies far down, among the s bands, which pull its lower mark down to −11.3 eV, and can pull its centre too, which comes out at −4.64 eV, so neither is given as a value.", "Part of Sb 5p lies far down, among the s bands, which pull its lower mark down to −8.3 eV, and can pull its centre too, which comes out at −3.24 eV, so neither is given as a value."]}, "run_times": {"this_property": ["Our DFT code, r²SCAN+rVV10 single point with density of states (20 atoms, 63 k-points, 260-point k-mesh for the density of states): 81 s on 16 vCPUs (AMD EPYC)."]}}